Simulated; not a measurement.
{"series": "Reactions of Ru(CH2CHCHCH2)(CO)2 in the gas: oxidative addition", "what_changes": "the other molecule", "about": "These values are gathered from the members' own records, and the series may have further members that aren't given here. A pair of members is compared in the methods that have both. The methods disagree on it if two put it in opposite orders, each by more than any stated margin, and it's otherwise too close to tell if one is within that margin. Signs are counted likewise. A percentage is null where the mean size is within the margin. Agreement between methods doesn't show that they're right.", "quantities": [{"quantity": "the reaction's enthalpy at 298 K, in kJ/mol", "methods_and_checks": ["Single points in def2-TZVPD in PySCF, on ωB97X-D3(BJ) structures (or in a few cases ωB97X-V's) that the learned potential OrbMol-v2 proposed, with harmonic thermal terms. Each is one reaction of free molecules in the gas, which was listed by rule, and the pair may react faster in another way. Against measurements on small molecules, ωB97M-V missed three of our five marks. Its reaction enthalpies are off by 7 kJ/mol on average (8%) in 27 cases with no transition metal, which passed, and by 20 (24%) in 14 with one, which missed. Its 16 rates of abstraction are off threefold on average, which passed. Its 12 other rates are off twentyfold, and their changes between like cases by 106%, which missed. The worst are its only two of transition metals: Ti(NMe2)4 with NH3 is ten million times too slow, for no known reason, and Fe(CO)4 with H2, which changes spin, 20,000 times too fast. Its 20 activation energies are off by 7 kJ/mol (42%), which missed. In that order CCSD(T), which lacks that Ti case, is off by 6%, 16%, elevenfold, eightfold and 21%. Four more cases have no calculated rate. Nearly all the rates are of silanes and germanes, and none is of Mo, W, Ru, Rh or Ir, nor of an exchange between centres, a silylation, an addition to an oxo or a transfer of O."], "members": [{"member": "Ru(CH2CHCHCH2)(CO)2 + CH3CH2I → Ru(CH2CHCHCH2)(C2H5)I(CO)2", "note": "Its own record has doubts.", "ωB97M-V": -97.6, "PW6B95-D3(BJ)": -86.1, "PBE0-D3(BJ)": -84.6, "r²SCAN-D4": -84.2}, {"member": "Ru(CH2CHCHCH2)(CO)2 + CH3OH → RuH(CH2CHCHCH2)(CH3O)(CO)2", "note": "Its own record has doubts.", "ωB97M-V": -0.9, "PW6B95-D3(BJ)": 10.4, "PBE0-D3(BJ)": 13.4, "r²SCAN-D4": -9.4}, {"member": "Ru(CH2CHCHCH2)(CO)2 + CH4 → RuH(CH2CHCHCH2)(CH3)(CO)2", "note": "Its own record has doubts.", "ωB97M-V": 30.5, "PW6B95-D3(BJ)": 47.7, "PBE0-D3(BJ)": 37.2, "r²SCAN-D4": 33.0}, {"member": "Ru(CH2CHCHCH2)(CO)2 + Cl2 → Ru(CH2CHCHCH2)Cl2(CO)2", "note": "Its own record has doubts.", "ωB97M-V": -315.2, "PW6B95-D3(BJ)": -297.3, "PBE0-D3(BJ)": -290.2, "r²SCAN-D4": -296.5}, {"member": "Ru(CH2CHCHCH2)(CO)2 + GeH4 → RuH(CH2CHCHCH2)(GeH3)(CO)2", "note": "Its own record has doubts.", "ωB97M-V": -111.7, "PW6B95-D3(BJ)": -98.4, "PBE0-D3(BJ)": -109.3, "r²SCAN-D4": -103.6}, {"member": "Ru(CH2CHCHCH2)(CO)2 + H2 → RuH2(CH2CHCHCH2)(CO)2", "note": "Its own record has doubts.", "ωB97M-V": -55.5, "PW6B95-D3(BJ)": -36.5, "PBE0-D3(BJ)": -50.4, "r²SCAN-D4": -50.2}, {"member": "Ru(CH2CHCHCH2)(CO)2 + H2O → RuH(CH2CHCHCH2)(OH)(CO)2", "note": "Its own record has doubts.", "ωB97M-V": 6.1, "PW6B95-D3(BJ)": 16.5, "PBE0-D3(BJ)": 20.4, "r²SCAN-D4": -1.2}, {"member": "Ru(CH2CHCHCH2)(CO)2 + HBr → RuH(CH2CHCHCH2)Br(CO)2", "note": "Its own record has doubts.", "ωB97M-V": -123.7, "PW6B95-D3(BJ)": -113.4, "PBE0-D3(BJ)": -114.3, "r²SCAN-D4": -119.6}, {"member": "Ru(CH2CHCHCH2)(CO)2 + HCl → RuH(CH2CHCHCH2)Cl(CO)2", "note": "Its own record has doubts.", "ωB97M-V": -105.4, "PW6B95-D3(BJ)": -92.3, "PBE0-D3(BJ)": -91.8, "r²SCAN-D4": -97.9}, {"member": "Ru(CH2CHCHCH2)(CO)2 + HI → RuH(CH2CHCHCH2)I(CO)2", "note": "Its own record has doubts.", "ωB97M-V": -149.6, "PW6B95-D3(BJ)": -139.4, "PBE0-D3(BJ)": -142.5, "r²SCAN-D4": -139.3}, {"member": "Ru(CH2CHCHCH2)(CO)2 + N2H4 → Ru(CH2CHCHCH2)(NH2)2(CO)2", "note": "Its own record has doubts.", "ωB97M-V": -80.7, "PW6B95-D3(BJ)": -77.1, "PBE0-D3(BJ)": -80.2, "r²SCAN-D4": -120.0}, {"member": "Ru(CH2CHCHCH2)(CO)2 + NH3 → RuH(CH2CHCHCH2)(NH2)(CO)2", "note": "Its own record has doubts.", "ωB97M-V": 24.0, "PW6B95-D3(BJ)": 35.8, "PBE0-D3(BJ)": 33.7, "r²SCAN-D4": 18.8}, {"member": "Ru(CH2CHCHCH2)(CO)2 + Si2H6 → Ru(CH2CHCHCH2)(SiH3)2(CO)2", "note": "Its own record has doubts.", "ωB97M-V": -148.7, "PW6B95-D3(BJ)": -135.1, "PBE0-D3(BJ)": -140.5, "r²SCAN-D4": -129.1}, {"member": "Ru(CH2CHCHCH2)(CO)2 + SiH2Cl2 → Ru(CH2CHCHCH2)(SiH2Cl)Cl(CO)2", "note": "Its own record has doubts.", "ωB97M-V": -63.8, "PW6B95-D3(BJ)": -57.2, "PBE0-D3(BJ)": -56.8, "r²SCAN-D4": -54.6}, {"member": "Ru(CH2CHCHCH2)(CO)2 + SiH2Cl2 → RuH(CH2CHCHCH2)(SiHCl2)(CO)2", "note": "Its own record has doubts.", "ωB97M-V": -139.9, "PW6B95-D3(BJ)": -126.2, "PBE0-D3(BJ)": -136.6, "r²SCAN-D4": -128.3}, {"member": "Ru(CH2CHCHCH2)(CO)2 + SiH4 → RuH(CH2CHCHCH2)(SiH3)(CO)2", "note": "Its own record has doubts.", "ωB97M-V": -112.0, "PW6B95-D3(BJ)": -99.3, "PBE0-D3(BJ)": -112.2, "r²SCAN-D4": -106.1}], "agreement": {"margin": 4.0, "all methods": {"on_each_member's_sign": {"agree": 14, "disagree": 1, "too_close_to_tell": 1}, "on_each_pair's_order": {"agree": 110, "disagree": 4, "too_close_to_tell": 6}}, "PW6B95-D3(BJ) against ωB97M-V": {"on_each_member's_sign": {"agree": 15, "disagree": 0, "too_close_to_tell": 1}, "on_each_pair's_order": {"agree": 118, "disagree": 0, "too_close_to_tell": 2}, "mean_difference": 12.3, "mean_absolute_difference_as_percent_of_the_mean_size": 12.5, "mean_absolute_difference_in_changes_between_members_as_percent_of_their_mean_size": 4.7}, "PBE0-D3(BJ) against ωB97M-V": {"on_each_member's_sign": {"agree": 15, "disagree": 0, "too_close_to_tell": 1}, "on_each_pair's_order": {"agree": 115, "disagree": 0, "too_close_to_tell": 5}, "mean_difference": 8.71, "mean_absolute_difference_as_percent_of_the_mean_size": 8.9, "mean_absolute_difference_in_changes_between_members_as_percent_of_their_mean_size": 7.7}, "r²SCAN-D4 against ωB97M-V": {"on_each_member's_sign": {"agree": 14, "disagree": 0, "too_close_to_tell": 2}, "on_each_pair's_order": {"agree": 112, "disagree": 4, "too_close_to_tell": 4}, "mean_difference": 3.49, "mean_absolute_difference_as_percent_of_the_mean_size": 11.3, "mean_absolute_difference_in_changes_between_members_as_percent_of_their_mean_size": 15.2}}}, {"quantity": "the enthalpy of the fastest path's highest saddle over the free reactants at 298 K, in kJ/mol", "methods_and_checks": ["Single points in def2-TZVPD in PySCF, on ωB97X-D3(BJ) structures (or in a few cases ωB97X-V's) that the learned potential OrbMol-v2 proposed, with harmonic thermal terms. Each is one reaction of free molecules in the gas, which was listed by rule, and the pair may react faster in another way. Against measurements on small molecules, ωB97M-V missed three of our five marks. Its reaction enthalpies are off by 7 kJ/mol on average (8%) in 27 cases with no transition metal, which passed, and by 20 (24%) in 14 with one, which missed. Its 16 rates of abstraction are off threefold on average, which passed. Its 12 other rates are off twentyfold, and their changes between like cases by 106%, which missed. The worst are its only two of transition metals: Ti(NMe2)4 with NH3 is ten million times too slow, for no known reason, and Fe(CO)4 with H2, which changes spin, 20,000 times too fast. Its 20 activation energies are off by 7 kJ/mol (42%), which missed. In that order CCSD(T), which lacks that Ti case, is off by 6%, 16%, elevenfold, eightfold and 21%. Four more cases have no calculated rate. Nearly all the rates are of silanes and germanes, and none is of Mo, W, Ru, Rh or Ir, nor of an exchange between centres, a silylation, an addition to an oxo or a transfer of O."], "members": [{"member": "Ru(CH2CHCHCH2)(CO)2 + CH3CH2I → Ru(CH2CHCHCH2)(C2H5)I(CO)2", "note": "Its own record has doubts.", "ωB97M-V": 59.6, "PW6B95-D3(BJ)": 50.5, "PBE0-D3(BJ)": 50.8, "r²SCAN-D4": 44.3}, {"member": "Ru(CH2CHCHCH2)(CO)2 + CH3OH → RuH(CH2CHCHCH2)(CH3O)(CO)2", "note": "Its own record has doubts.", "ωB97M-V": 82.5, "PW6B95-D3(BJ)": 93.9, "PBE0-D3(BJ)": 88.4, "r²SCAN-D4": 69.6}, {"member": "Ru(CH2CHCHCH2)(CO)2 + CH4 → RuH(CH2CHCHCH2)(CH3)(CO)2", "note": "Its own record has doubts.", "ωB97M-V": 54.7, "PW6B95-D3(BJ)": 71.3, "PBE0-D3(BJ)": 57.9, "r²SCAN-D4": 57.1}, {"member": "Ru(CH2CHCHCH2)(CO)2 + H2O → RuH(CH2CHCHCH2)(OH)(CO)2", "note": "Its own record has doubts.", "ωB97M-V": 94.6, "PW6B95-D3(BJ)": 105.9, "PBE0-D3(BJ)": 101.2, "r²SCAN-D4": 84.5}, {"member": "Ru(CH2CHCHCH2)(CO)2 + HCl → RuH(CH2CHCHCH2)Cl(CO)2", "note": "Its own record has doubts.", "ωB97M-V": -23.9, "PW6B95-D3(BJ)": -16.2, "PBE0-D3(BJ)": -24.2, "r²SCAN-D4": -29.4}, {"member": "Ru(CH2CHCHCH2)(CO)2 + NH3 → RuH(CH2CHCHCH2)(NH2)(CO)2", "note": "Its own record has doubts.", "ωB97M-V": 88.6, "PW6B95-D3(BJ)": 101.9, "PBE0-D3(BJ)": 93.9, "r²SCAN-D4": 85.2}, {"member": "Ru(CH2CHCHCH2)(CO)2 + Si2H6 → Ru(CH2CHCHCH2)(SiH3)2(CO)2", "note": "Its own record has doubts.", "ωB97M-V": -23.5, "PW6B95-D3(BJ)": -26.7, "PBE0-D3(BJ)": -30.2, "r²SCAN-D4": -27.5}, {"member": "Ru(CH2CHCHCH2)(CO)2 + SiH2Cl2 → Ru(CH2CHCHCH2)(SiH2Cl)Cl(CO)2", "note": "Its own record has doubts.", "ωB97M-V": -16.4, "PW6B95-D3(BJ)": -15.1, "PBE0-D3(BJ)": -16.9, "r²SCAN-D4": -10.8}], "agreement": {"margin": 4.0, "all methods": {"on_each_member's_sign": {"agree": 8, "disagree": 0}, "on_each_pair's_order": {"agree": 24, "disagree": 1, "too_close_to_tell": 3}}, "PW6B95-D3(BJ) against ωB97M-V": {"on_each_member's_sign": {"agree": 8, "disagree": 0}, "on_each_pair's_order": {"agree": 24, "disagree": 1, "too_close_to_tell": 3}, "mean_difference": 6.16, "mean_absolute_difference_as_percent_of_the_mean_size": 16.7, "mean_absolute_difference_in_changes_between_members_as_percent_of_their_mean_size": 17.5}, "PBE0-D3(BJ) against ωB97M-V": {"on_each_member's_sign": {"agree": 8, "disagree": 0}, "on_each_pair's_order": {"agree": 26, "disagree": 1, "too_close_to_tell": 1}, "mean_difference": 0.588, "mean_absolute_difference_as_percent_of_the_mean_size": 8.4, "mean_absolute_difference_in_changes_between_members_as_percent_of_their_mean_size": 11.3}, "r²SCAN-D4 against ωB97M-V": {"on_each_member's_sign": {"agree": 8, "disagree": 0}, "on_each_pair's_order": {"agree": 25, "disagree": 1, "too_close_to_tell": 2}, "mean_difference": -5.4, "mean_absolute_difference_as_percent_of_the_mean_size": 13.3, "mean_absolute_difference_in_changes_between_members_as_percent_of_their_mean_size": 14.4}}}]}